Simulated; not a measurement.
{"series": "Clusters of 2 atoms on β-Si₃N₄(0001) with 6.0 Si–H and 6.0 NH per nm²", "what_changes": "the metal", "about": "These values are gathered from the members' own records, and the series may have further members that aren't given here. A pair of members is compared in the methods that have both. The methods disagree on it if two put it in opposite orders, each by more than any stated margin, and it's otherwise too close to tell if one is within that margin. Signs are counted likewise. A percentage is null where the mean size is within the margin. Agreement between methods doesn't show that they're right.", "quantities": [{"quantity": "binding per atom, against lone adatoms, in eV", "methods_and_checks": ["Slab DFT in our DFT code, on the lowest flat and heaped clusters that a search with learned potentials and DFT found. Each semilocal method relaxed those, and any hybrid's or VASP's values are single points. A positive binding is a gain. One that breaks or much stretches a bond of the slab counts as reacted, and is used only where no other was found, or where most clusters react. A cluster is heaped if an atom sits on top of others, or stands over 1.2 Å above one and clearly further from the slab, so an upright one counts. Any other is called flat, and can be tilted, puckered or even three-dimensional. Either may be a saddle. This method missed our own marks against measurements. In r²SCAN+rVV10, dimers' binding on metals had a median error of 47% (0.09 eV; always guessing the measured median gives 34%), too strong in 6 of 14, with the right sign in 10 of 11 changes over 0.1 eV. Lone atoms' binding, nearly all on metals, had a median error of 26% (0.53 eV; always guessing the measured median gives 15%), too strong in 21 of 26, with the right sign in 48 of 62 changes over 0.1 eV. Whether the flat cluster of six is the lower gave the observed wetting in 50 of 59 pairs, and wrongly said 'wets' in 9 and 'does not wet' in 0, while guessing that metals alone are wetted gets 50. No nitride, silica or passivated face was among these. The search can miss a form's lowest cluster, and the slab, its mesh or a sheet's cell can be too small. A search of twice the effort from another seed, on 25 random pairs whose surface mostly stays intact, ended over 0.1 eV lower for 8 of 129 structures and as much higher for 1 (by at most 1.2 eV, or 11% of that one's binding against free atoms). It found 6 forms that the first hadn't, and missed 3. With a denser mesh (and a metal one layer thicker) or a wider sheet, the binding per atom of 12 clusters of four against free atoms moved by at most 0.09 eV (2%). Heaped less flat moved by at most 0.11 eV (10% of its mean size), but for one case whose new search missed the lowest heap, by 2.0 eV."], "members": [{"member": "Co", "note": "The surface reacts, and a lower structure may well have been missed.", "r²SCAN+rVV10": 0.61, "PBEsol": 0.87, "rev-vdW-DF2": 0.72, "HSE06+D3(BJ)": 0.37}, {"member": "Cu", "r²SCAN+rVV10": 1.03, "PBEsol": 1.08, "rev-vdW-DF2": 1.15, "HSE06+D3(BJ)": 1.08}], "agreement": {"margin": 0.04, "all methods": {"on_each_member's_sign": {"agree": 2, "disagree": 0}, "on_each_pair's_order": {"agree": 1, "disagree": 0}}, "PBEsol against r²SCAN+rVV10": {"on_each_member's_sign": {"agree": 2, "disagree": 0}, "on_each_pair's_order": {"agree": 1, "disagree": 0}, "mean_difference": 0.155, "mean_absolute_difference_as_percent_of_the_mean_size": 18.9, "mean_absolute_difference_in_changes_between_members_as_percent_of_their_mean_size": 50.0}, "rev-vdW-DF2 against r²SCAN+rVV10": {"on_each_member's_sign": {"agree": 2, "disagree": 0}, "on_each_pair's_order": {"agree": 1, "disagree": 0}, "mean_difference": 0.115, "mean_absolute_difference_as_percent_of_the_mean_size": 14.0, "mean_absolute_difference_in_changes_between_members_as_percent_of_their_mean_size": 2.4}, "HSE06+D3(BJ) against r²SCAN+rVV10": {"on_each_member's_sign": {"agree": 2, "disagree": 0}, "on_each_pair's_order": {"agree": 1, "disagree": 0}, "mean_difference": -0.095, "mean_absolute_difference_as_percent_of_the_mean_size": 17.7, "mean_absolute_difference_in_changes_between_members_as_percent_of_their_mean_size": 69.0}}}, {"quantity": "energy per atom over the bulk metal, in eV", "methods_and_checks": ["Slab DFT in our DFT code, on the lowest flat and heaped clusters that a search with learned potentials and DFT found. Each semilocal method relaxed those, and any hybrid's or VASP's values are single points. A positive binding is a gain. One that breaks or much stretches a bond of the slab counts as reacted, and is used only where no other was found, or where most clusters react. A cluster is heaped if an atom sits on top of others, or stands over 1.2 Å above one and clearly further from the slab, so an upright one counts. Any other is called flat, and can be tilted, puckered or even three-dimensional. Either may be a saddle. This method missed our own marks against measurements. In r²SCAN+rVV10, dimers' binding on metals had a median error of 47% (0.09 eV; always guessing the measured median gives 34%), too strong in 6 of 14, with the right sign in 10 of 11 changes over 0.1 eV. Lone atoms' binding, nearly all on metals, had a median error of 26% (0.53 eV; always guessing the measured median gives 15%), too strong in 21 of 26, with the right sign in 48 of 62 changes over 0.1 eV. Whether the flat cluster of six is the lower gave the observed wetting in 50 of 59 pairs, and wrongly said 'wets' in 9 and 'does not wet' in 0, while guessing that metals alone are wetted gets 50. No nitride, silica or passivated face was among these. The search can miss a form's lowest cluster, and the slab, its mesh or a sheet's cell can be too small. A search of twice the effort from another seed, on 25 random pairs whose surface mostly stays intact, ended over 0.1 eV lower for 8 of 129 structures and as much higher for 1 (by at most 1.2 eV, or 11% of that one's binding against free atoms). It found 6 forms that the first hadn't, and missed 3. With a denser mesh (and a metal one layer thicker) or a wider sheet, the binding per atom of 12 clusters of four against free atoms moved by at most 0.09 eV (2%). Heaped less flat moved by at most 0.11 eV (10% of its mean size), but for one case whose new search missed the lowest heap, by 2.0 eV."], "members": [{"member": "Co", "note": "The surface reacts, and a lower structure may well have been missed.", "r²SCAN+rVV10": 2.5, "PBEsol": 2.31, "rev-vdW-DF2": 2.34}, {"member": "Cu", "r²SCAN+rVV10": 2.21, "PBEsol": 2.05, "rev-vdW-DF2": 1.86}, {"member": "Ir", "note": "The surface reacts, and a lower structure may well have been missed.", "r²SCAN+rVV10": 2.49, "PBEsol": 2.45, "rev-vdW-DF2": 2.42}, {"member": "Mo", "note": "The surface reacts, and a lower structure may well have been missed.", "r²SCAN+rVV10": 3.34, "PBEsol": 3.2, "rev-vdW-DF2": 3.19}, {"member": "Rh", "note": "The surface reacts, and a lower structure may well have been missed.", "r²SCAN+rVV10": 2.13, "PBEsol": 2.03, "rev-vdW-DF2": 2.08}, {"member": "Ru", "note": "The surface reacts, and a lower structure may well have been missed.", "r²SCAN+rVV10": 3.06, "PBEsol": 3.09, "rev-vdW-DF2": 3.07}, {"member": "W", "note": "The surface reacts, and a lower structure may well have been missed.", "r²SCAN+rVV10": 4.3, "PBEsol": 4.05, "rev-vdW-DF2": 3.99}], "agreement": {"margin": 0.04, "all methods": {"on_each_member's_sign": {"agree": 7, "disagree": 0}, "on_each_pair's_order": {"agree": 19, "disagree": 1, "too_close_to_tell": 1}}, "PBEsol against r²SCAN+rVV10": {"on_each_member's_sign": {"agree": 7, "disagree": 0}, "on_each_pair's_order": {"agree": 19, "disagree": 0, "too_close_to_tell": 2}, "mean_difference": -0.121, "mean_absolute_difference_as_percent_of_the_mean_size": 4.5, "mean_absolute_difference_in_changes_between_members_as_percent_of_their_mean_size": 12.8}, "rev-vdW-DF2 against r²SCAN+rVV10": {"on_each_member's_sign": {"agree": 7, "disagree": 0}, "on_each_pair's_order": {"agree": 19, "disagree": 1, "too_close_to_tell": 1}, "mean_difference": -0.154, "mean_absolute_difference_as_percent_of_the_mean_size": 5.5, "mean_absolute_difference_in_changes_between_members_as_percent_of_their_mean_size": 18.1}}}]}